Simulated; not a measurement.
{"formula": "Mg2PtZn", "space_group": "Cmcm", "property": "plasma frequency and Fermi velocity", "method": {"name": "r²SCAN", "program": "The DFT code and BoltzTraP2 26.3.1", "known_error": "In our tests on 28 metals, its plasma frequencies missed the measured ones by 13% in the median and were mostly too high, most of all in the magnets Fe and FeSn, at 1.7 and 2.6 times the measured."}, "notes": ["BoltzTraP2 interpolated the bands from 678 irreducible k-points. The sums over the Fermi surface are at 300 K, without spin–orbit coupling. The plasma frequency is Drude's, unscreened. All electrons are taken to have one mean free path λ, which isn't calculated. Correlations that make electrons heavier are left out."], "structure": {"cell": {"a": 8.077, "b": 6.776, "c": 4.951}, "sites": [["Mg", "8g", 0.1827, 0.3463, 0.25], ["Pt", "4c", 0, 0.6752, 0.25], ["Zn", "4a", 0, 0, 0]], "relaxed_in": "r²SCAN", "starting_structure": "a guess, made by putting other elements into another crystal's structure, and relaxing or resizing it with learned potentials"}, "values": {"plasma_frequency_eV": 5.28, "rms_fermi_velocity_1e5_m_per_s": 7.28, "resistivity_times_mean_free_path_1e-16_ohm_m2": 13.7, "lowest_plasma_frequency_eV": 4.9, "highest_plasma_frequency_eV": 5.6, "resistivity_times_mean_free_path_along_best_axis_1e-16_ohm_m2": 12.2, "resistivity_times_mean_free_path_along_worst_axis_1e-16_ohm_m2": 15.3}, "ground_state": {"method": "r²SCAN", "program": "dft", "energy_above_hull_meV_per_atom": 0, "magnetic_order": "none"}, "notes_on_the_results": {"notes": ["The plasma frequency is 5.60 eV along c, 5.33 along b and 4.90 along a, with a root mean square of 5.28. On their own k-mesh, these sums have 0.34 states per eV and atom at the Fermi level.", "The resistivity times λ is 12.2 × 10⁻¹⁶ Ω m² along c, 13.8 along b and 15.3 along a, with a harmonic mean of 13.7."]}, "run_times": {"this_property": ["r²SCAN single point with band energies (8 atoms, 336 k-points, bands at 106 k-points): 18 s on 4 vCPUs (AMD EPYC).", "r²SCAN single point with band energies, 4 runs (8 atoms, 336 k-points): from 11 s (bands at 320 k-points) to 13 s (bands at 678 k-points) on 16 vCPUs (AMD EPYC), summing to 48 s.", "BoltzTraP2, band interpolation and Boltzmann transport, 3 runs (8 atoms, 5 bands): from 10 s (678 irreducible k-points) to 11 s (275 irreducible k-points) on 4 vCPUs (AMD EPYC), summing to 32 s.", "Together these used 16 vCPU-minutes."]}}